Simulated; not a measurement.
{"film": "amorphous In–Ga–Zn oxide (In:Ga:Zn = 2:1:1)", "defect": "an oxygen vacancy", "series": "Oxygen vacancies in amorphous In–Ga–Zn oxide (In:Ga:Zn = 2:1:1), from site to site", "method": "Plane-wave PAW DFT in our DFT code, at the one k-point (¼, ¼, ¼) and at the film's own fixed lattice. r²SCAN found the structures, with the middle of a smooth cutoff at 330 eV in the searches and then at 540 eV. HSE06, DD-PBE0 and HISS are single points at those structures, at 510 eV. DD-PBE0 has 1/ε∞ = 0.267 of exact exchange, by the film's calculated ε∞, and HISS is a double range-separated hybrid. An even number of electrons was relaxed without spin, and then tested for a lower magnetic state in r²SCAN, but in the hybrids only at saddles with a narrow gap. \"HSE06, relaxed\" is no single point, but has each structure converged again in HSE06. At each charge DFT relaxed starting structures about the site, and for a full shell that stayed there a learned potential proposed more. The lowest form at the site was taken, which needn't be the lowest in the cell. Where hops were searched, it then settled, step by step, into any lower minimum that it reaches with its electrons kept, either over less than 0.2 eV or, if that minimum is no hop away, by a way no higher than its lowest hop. Values are for the settled form unless they say otherwise. A vacancy lies at that O site of the perfect film which is left over when all O are matched to those by the least movement, so it can move while trapped electrons stay on some of the same metals. An ionised one often settles at another site, and its main level then includes that move. Annealing, which wasn't done, would let an ionised one find lower sites and the glass close up further about it, and so raise its levels. A hop moves an O or H by over 1.5 Å to another site, or changes what an H is bonded to. It keeps any trapped electrons at every minimum and saddle on its way, and in r²SCAN has a barrier back of at least 0.15 eV. Its barrier is r²SCAN's highest saddle over the start, with no zero-point energy or correction for images. Where it has several, those within 0.1 eV of that one were tested too, and some lower ones, as where its prefactor is large. Its rate adds the waiting time over any of them that lengthens the wait by a quarter or more in some method. An untested one may still be the slowest. A rate is along that one way, and counts no time in any minimum but the start. A hop's end may fall further. A single hop may be undone, so these aren't the activation energies of diffusion. Climbing-image nudged elastic bands (NEBs) ran towards the likeliest neighbouring minima. A saddle was sought at each hump, and any that converged was relaxed down both sides, until saddles, or NEBs with no hump, joined the two ends, or a few rounds had run. The lowest hops found are given, with each sort of end in turn. Rates are from harmonic transition-state theory with quantum modes and no thermal expansion, times Skodje and Truhlar's tunnelling factor for a parabolic barrier. A prefactor is one saddle's rate divided by exp(−barrier/kT), so it includes the zero-point energy, which the barrier leaves out. Every method's rate has r²SCAN's prefactor, in which any other mode within 15 cm⁻¹ of zero counts as 15. The modes are the whole cell's, at the lower cutoff. Structures and charges are r²SCAN's. In, Ga and Zn count as bonded to O within 2.65, 2.35 and 2.5 Å, and to H within 2.45, 2.2 and 2.25. A bond to O is broken or made if it passes that by 0.15 Å on both sides. Coordinates are in Å from the O, the vacant site, the H or the middle of two H.", "film's_making": "The film is modelled by 8 cubic, periodic and stoichiometric cells of 171 atoms, with no surface and no hydrogen of their own. A learned potential cooled each from a melt, at 10 K/ps from 1,900 to 700 K, at no pressure. r²SCAN relaxed the cells to zero pressure, though a cube keeps a shear stress of about 1 GPa, and aged them: it put a vacancy (neutral, and +2) or a proton at each O, or a hydride beside each metal atom, relaxed, undid that and relaxed again, and kept any form that was over 0.04 eV lower with no O–O or metal–metal bond. A wider search can still find lower ones. A sputtered or ALD film isn't made so, and its structure may differ.", "known_errors": "At 34 sites r²SCAN's search was repeated with twice the effort and another seed. Of their 50 lowest barriers, 37 stayed within 0.05 eV. The rest moved by a median of 24%, and three several-fold, mostly as the defect began in another form. At the full cutoff and with opposite finite differences, 12 hops' r²SCAN prefactors moved by 0.08 of a decade (root mean square; 20%), but the harmonic approximation itself wasn't tested. Converged again in cells eight times as large, in r²SCAN at the lower cutoff, 61 barriers moved by 0.10 eV (root mean square; 12% of their mean), and most where the defect rearranges the film widely. Nine more had saddles whose filled level lay over r²SCAN's conduction edge or within 0.3 eV of it, and at least four of those ionised. Even with their electrons kept at the defect, the nine fell by 25% on average (17% in HSE06 at those structures), and two by over 75%. At the same structures, 31 r²SCAN barriers differed in VASP by 0.05 eV (root mean square; 6%). Against the RPA at the same structures, 36 barriers of defects with H were on average 12% lower in r²SCAN, and 7 to 8% in HSE06 and DD-PBE0, while HISS's scattered by 12%. For 24 of bare vacancies, the root mean square difference was 5% in HSE06 and DD-PBE0, 10% in r²SCAN and 14% in HISS. ", "lab_check": "We found no measured barrier or rate that is known to be this defect's, so these values are unchecked. Models of films' anneals and transistors' drift that were built on like calculations have missed their tests against measurements.", "cell": {"atoms": "In36 Ga18 Zn18 O99", "side_Å": 13.07, "film's_density_g/cm³": 6.1}, "site": "cell 1, site 144 (In3Zn), an O that was chosen at random, apart from its cell's others", "charges": [{"charge": "+2", "start": {"vacant_O_site_in_the_perfect_film,_which_isn't_the_chosen_one": {"its_metals_(and_how_many_O_each_has)": "Ga at 1.92 Å (5 O), Zn at 1.95 Å (4 O), In at 2.10 Å (5 O), In at 2.56 Å (5 O)", "Bader_charge_e": -1.3, "electron's_potential_energy_over_the_mean_at_O_eV": 0.11}}, "search": "20 relaxations at neighbouring places, 64 NEBs and 67 saddles", "hops": [{"hop": "the vacancy moves", "saddles_on_the_way": 4, "at_the_highest": "a rearrangement on the way", "film's_change": {"furthest_move": "O by 2.17 Å", "move_over_0.5_Å": "19 O, 1 Ga, 1 Zn and 3 In", "bonds_broken": "7 In–O, 3 Ga–O and 3 Zn–O", "bonds_made": "6 In–O, 3 Ga–O and 3 Zn–O"}, "saddle": {"its_unstable_mode_moves_most": "O", "moving_O's_metals": "Zn at 1.93 Å (4 O), In at 2.01 Å (4 O), Zn at 2.49 Å (5 O)", "atoms_within_3.5_Å_of_the_moving_O_xyz": "O 0.00 0.00 0.00; Zn 0.52 -1.79 0.49; In 1.08 0.92 -1.42; Zn 1.17 0.58 2.12; Ga -2.53 -0.16 -0.90; O 0.57 -1.25 2.51; O -2.02 2.02 -0.56; O -1.65 -0.11 -2.54; O 2.76 0.91 0.98; O -2.95 -0.19 0.91; O 1.63 -0.69 -2.71; In -0.77 3.06 0.84; O -0.16 2.05 2.55; O 2.26 -2.46 -0.22; O -0.69 -3.25 0.71; O 0.01 2.20 -2.69", "imaginary_wavenumber_cm⁻¹": 122}, "end": {"metals_about_the_emptied_site": "In2GaZn"}, "end_over_the_start_eV": {"r²SCAN": 0.15, "HSE06": 0.19, "DD-PBE0": 0.21, "HISS": 0.29, "HSE06, relaxed": 0.15}, "barrier_eV": {"r²SCAN": 0.74, "HSE06": 0.8, "DD-PBE0": 0.83, "HISS": 1.0, "HSE06, relaxed": 0.78}, "barrier's_range_across_methods": {"eV": 0.26, "percent_of_their_mean": 31}, "zero-point_change_eV": -0.03, "other_saddles_that_slow_it": [{"over_r²SCAN's_highest_eV": {"r²SCAN": -0.03, "HSE06": -0.07, "DD-PBE0": -0.08, "HISS": -0.18}, "imaginary_wavenumber_cm⁻¹": 70, "zero-point_change_eV": -0.01, "prefactor_THz": {"100 °C": 5.1, "250 °C": 5.0, "400 °C": 5.0}}], "rates": {"100 °C": {"prefactor_THz": 11.0, "log10_of_the_rate_per_second": {"r²SCAN": 2.7, "HSE06": 2.1, "DD-PBE0": 1.7, "HISS": -0.5, "HSE06, relaxed": 2.4}, "range_in_decades": 3.2}, "250 °C": {"prefactor_THz": 9.6, "log10_of_the_rate_per_second": {"r²SCAN": 5.5, "HSE06": 5.1, "DD-PBE0": 4.8, "HISS": 3.3, "HSE06, relaxed": 5.3}, "range_in_decades": 2.2}, "400 °C": {"prefactor_THz": 9.0, "log10_of_the_rate_per_second": {"r²SCAN": 7.1, "HSE06": 6.8, "DD-PBE0": 6.6, "HISS": 5.4, "HSE06, relaxed": 6.9}, "range_in_decades": 1.6}}, "notes": ["Its rates count the other saddle given too, while the barrier and the prefactor beside them are those of r²SCAN's highest alone. A height over it is from single points at both saddles, as the search left them, with spin tested only at a narrow gap. Relaxed HSE06 takes HSE06's."]}, {"hop": "the vacancy moves", "saddles_on_the_way": 2, "film's_change": {"furthest_move": "O by 2.56 Å", "move_over_0.5_Å": "4 O, 1 Zn and 1 Ga", "bonds_broken": "2 In–O and 2 Zn–O", "bonds_made": "2 In–O and 1 Zn–O"}, "saddle": {"its_unstable_mode_moves_most": "O", "moving_O's_metals": "Ga at 1.79 Å (4 O), In at 2.06 Å (5 O), Ga at 2.25 Å (5 O)", "atoms_within_3.5_Å_of_the_moving_O_xyz": "O 0.00 0.00 0.00; Ga 0.77 -0.84 1.39; In -0.17 -0.19 -2.04; Ga 1.06 1.99 -0.04; O -0.17 1.92 -1.48; O 1.21 1.48 1.77; Zn -2.08 1.68 -0.82; O 0.07 -2.67 1.11; O -0.33 -0.53 2.86; O -0.13 -2.33 -1.80; O 2.60 -1.15 1.12; Ga -1.12 -2.88 -0.33; O 2.75 1.45 -0.66; O -2.15 0.37 -2.47; O -2.76 -1.98 -0.62; In -0.56 1.61 3.03", "imaginary_wavenumber_cm⁻¹": 95}, "end": {"metals_about_the_emptied_site": "In2Zn"}, "end_over_the_start_eV": {"r²SCAN": -0.31, "HSE06": -0.27, "DD-PBE0": -0.26, "HISS": -0.27, "HSE06, relaxed": -0.26}, "barrier_eV": {"r²SCAN": 0.82, "HSE06": 0.91, "DD-PBE0": 0.93, "HISS": 1.02, "HSE06, relaxed": 0.91}, "barrier's_range_across_methods": {"eV": 0.19, "percent_of_their_mean": 21}, "zero-point_change_eV": -0.02, "rates": {"100 °C": {"prefactor_THz": 2.9, "log10_of_the_rate_per_second": {"r²SCAN": 1.4, "HSE06": 0.2, "DD-PBE0": 0.0, "HISS": -1.3, "HSE06, relaxed": 0.2}, "range_in_decades": 2.6}, "250 °C": {"prefactor_THz": 2.7, "log10_of_the_rate_per_second": {"r²SCAN": 4.5, "HSE06": 3.6, "DD-PBE0": 3.5, "HISS": 2.6, "HSE06, relaxed": 3.7}, "range_in_decades": 1.9}, "400 °C": {"prefactor_THz": 2.6, "log10_of_the_rate_per_second": {"r²SCAN": 6.3, "HSE06": 5.6, "DD-PBE0": 5.5, "HISS": 4.8, "HSE06, relaxed": 5.6}, "range_in_decades": 1.4}}}, {"hop": "the vacancy moves", "saddles_on_the_way": 5, "at_the_highest": "a rearrangement on the way", "film's_change": {"furthest_move": "O by 2.39 Å", "move_over_0.5_Å": "8 O, 3 Ga, 2 Zn and 1 In", "bonds_broken": "4 In–O, 3 Ga–O and 2 Zn–O", "bonds_made": "5 In–O, 2 Ga–O and 2 Zn–O"}, "saddle": {"its_unstable_mode_moves_most": "Ga", "moving_O's_metals": "Ga at 1.83 Å (4 O), In at 2.17 Å (6 O), In at 2.22 Å (5 O)", "atoms_within_3.5_Å_of_the_moving_O_xyz": "O 0.00 0.00 0.00; Ga 0.31 0.81 1.61; In -0.54 0.90 -1.90; In 2.08 -0.57 -0.55; O 2.15 0.23 1.57; O -1.22 -1.21 -2.16; Ga -2.07 -1.74 -0.71; O 1.45 -0.21 -2.49; O -2.04 1.75 1.32; O -0.53 2.93 -1.06; O 0.69 2.70 1.73; O -0.48 0.66 3.24; O 2.15 -2.56 -0.26", "imaginary_wavenumber_cm⁻¹": 73}, "end": {"metals_about_the_emptied_site": "In2Ga2"}, "end_over_the_start_eV": {"r²SCAN": 0.18, "HSE06": 0.23, "DD-PBE0": 0.23, "HISS": 0.23, "HSE06, relaxed": 0.22}, "barrier_eV": {"r²SCAN": 0.99, "HSE06": 1.2, "DD-PBE0": 1.23, "HISS": 1.41, "HSE06, relaxed": 1.17}, "barrier's_range_across_methods": {"eV": 0.42, "percent_of_their_mean": 35}, "zero-point_change_eV": -0.05, "rates": {"100 °C": {"prefactor_THz": 22.0, "log10_of_the_rate_per_second": {"r²SCAN": -0.1, "HSE06": -2.9, "DD-PBE0": -3.2, "HISS": -5.7, "HSE06, relaxed": -2.4}, "range_in_decades": 5.7}, "250 °C": {"prefactor_THz": 19.0, "log10_of_the_rate_per_second": {"r²SCAN": 3.7, "HSE06": 1.7, "DD-PBE0": 1.5, "HISS": -0.3, "HSE06, relaxed": 2.0}, "range_in_decades": 4.1}, "400 °C": {"prefactor_THz": 17.0, "log10_of_the_rate_per_second": {"r²SCAN": 5.8, "HSE06": 4.3, "DD-PBE0": 4.1, "HISS": 2.7, "HSE06, relaxed": 4.5}, "range_in_decades": 3.1}}}]}, {"charge": "0", "start": {"vacant_O_site_in_the_perfect_film": {"its_metals_(and_how_many_O_each_has)": "Zn at 1.97 Å (4 O), In at 2.13 Å (5 O), In at 2.19 Å (5 O), In at 2.22 Å (5 O)", "Bader_charge_e": -1.29, "electron's_potential_energy_over_the_mean_at_O_eV": -0.47}, "trapped_electrons": {"of_the_highest_filled_level": "In with 3 O has 15% (and gains 0.61 e), Zn with 3 O has 14% (and gains 0.39 e), In with 4 O has 7% (and gains 0.22 e)", "closest_of_those_metals": "In–Zn at 2.67 Å, against 3.24 in the perfect film"}}, "search": "14 relaxations at neighbouring places, 13 NEBs and 11 saddles", "ionising": "It can give electrons to the conduction band. In r²SCAN the lowest such way found has its top 0.77 eV over the start. That is only an upper bound, and has no rate, since the band lies well over its true edge at this k-point. That way is lower than any hop that was found at this charge, so in r²SCAN it would probably ionise first.", "hops": [{"hop": "the vacancy moves", "saddles_on_the_way": 1, "film's_change": {"furthest_move": "O by 2.91 Å", "move_over_0.5_Å": "2 O", "bonds_broken": "3 In–O", "bonds_made": "4 In–O"}, "saddle": {"its_unstable_mode_moves_most": "O", "moving_O's_metals": "Zn at 1.91 Å (3 O), In at 2.21 Å (5 O), In at 2.26 Å (5 O)", "atoms_within_3.5_Å_of_the_moving_O_xyz": "O 0.00 0.00 0.00; Zn -1.40 -0.31 -1.27; In 1.11 1.82 0.61; In 0.22 -2.08 0.85; O -0.74 2.22 1.38; In -2.24 0.75 1.43; O 1.53 -1.12 2.14; O 1.48 -2.31 -0.88; O 2.88 0.82 0.38; In 2.83 -0.63 -1.19; O -0.97 -1.56 -2.65", "imaginary_wavenumber_cm⁻¹": 117}, "end": {"trapped_electrons": {"of_the_highest_filled_level": "Zn with 3 O has 22% (and gains 0.55 e), In with 5 O has 15% (and gains 0.51 e)", "closest_of_those_metals": "Zn–In at 2.81 Å, against 3.37 in the perfect film"}, "metals_about_the_emptied_site": "In3Zn"}, "end_over_the_start_eV": {"r²SCAN": 0.13, "HSE06": 0.17, "DD-PBE0": 0.19, "HISS": 0.28, "HSE06, relaxed": 0.18}, "barrier_eV": {"r²SCAN": 1.67, "HSE06": 1.72, "DD-PBE0": 1.75, "HISS": 1.86, "HSE06, relaxed": 1.72}, "barrier's_range_across_methods": {"eV": 0.19, "percent_of_their_mean": 11}, "zero-point_change_eV": -0.01, "rates": {"100 °C": {"prefactor_THz": 12.0, "log10_of_the_rate_per_second": {"r²SCAN": -9.5, "HSE06": -10.2, "DD-PBE0": -10.6, "HISS": -12.1, "HSE06, relaxed": -10.1}, "range_in_decades": 2.6}, "250 °C": {"prefactor_THz": 12.0, "log10_of_the_rate_per_second": {"r²SCAN": -3.0, "HSE06": -3.5, "DD-PBE0": -3.8, "HISS": -4.9, "HSE06, relaxed": -3.5}, "range_in_decades": 1.9}, "400 °C": {"prefactor_THz": 12.0, "log10_of_the_rate_per_second": {"r²SCAN": 0.6, "HSE06": 0.2, "DD-PBE0": 0.0, "HISS": -0.9, "HSE06, relaxed": 0.2}, "range_in_decades": 1.4}}}]}], "note_on_the_runs": "A run of rough relaxations has up to four, with the time of all and the steps of the longest.", "run_times": ["rough r²SCAN relaxations of a search, in our DFT code, 11 runs (170 atoms): 122 to 513 s each on 8 vCPUs (AMD EPYC).", "rough r²SCAN bands, with their saddles and descents, in our DFT code, 77 runs (170 atoms): 229 to 1,541 s each on 8 vCPUs (AMD EPYC, AMD EPYC 9755, Intel Xeon).", "r²SCAN saddle search and single point, in our DFT code, 5 runs (170 atoms): 284 to 630 s each on 8 vCPUs (AMD EPYC, Intel Xeon).", "single points in HSE06, DD-PBE0, HISS, with the search for lower states, in our DFT code, 6 runs (170 atoms): 38 to 96 s each on one H200.", "HSE06 saddle search and single point, in our DFT code, 3 runs (170 atoms): 28 to 39 s each on one H200.", "r²SCAN relaxation and single point, in our DFT code, 4 runs (170 atoms): 178 to 286 s each on 8 vCPUs (AMD EPYC).", "HSE06 relaxation and single point, in our DFT code, 3 runs (170 atoms): 26 to 29 s each on one H200.", "the whole cell's rough r²SCAN force constants, by finite differences, in our DFT code, 3 runs (170 atoms): 198 to 212 s each on one H100.", "the whole cell's rough r²SCAN force constants, by finite differences, in our DFT code, 4 runs (170 atoms): 176 to 210 s each on one H200.", "single points in HSE06, DD-PBE0, HISS, with the search for lower states, in our DFT code, 2 runs (170 atoms): 73 to 80 s each on one H100.", "HSE06 saddle search and single point, in our DFT code (170 atoms): 39 s on one H100.", "HSE06 relaxation and single point, in our DFT code (170 atoms): 24 s on one H100.", "single points in r²SCAN, HSE06, DD-PBE0, HISS, with the search for lower states, in our DFT code, 2 runs (170 atoms): 45 to 47 s each on one H100."]}